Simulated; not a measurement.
{"material": "amorphous Si₆₁Al₂₉Sc₁₀ oxynitride with 24% N", "family": "silicate, aluminate and oxynitride glasses", "design": {"Al": 29, "Mg": 0, "Sr": 0, "La": 0, "Y": 0, "Sc": 10, "Ta": 0, "Ti": 0, "nitrogen": 24}, "nominal_atomic_percent": {"Si": 23.36, "Al": 11.1, "Sc": 3.83, "O": 46.9, "N": 14.81}, "method": "One small cell of this glass, which a learned potential quenched from the melt. r²SCAN in the DFT code relaxed the atoms without spin, in a cell whose volume the potential had set, and HSE06 was run on the result. A gap lies between a cell's highest filled and lowest empty levels at Γ, so tail and defect states count. The formation energy is from the elements' crystals and O₂ and N₂ molecules, with no correction. The quench is many orders of magnitude faster than any real melt's, and the glass has no hydrogen or pores, so a deposited film may be denser or lighter. This composition may crystallise, unmix or lose nitrogen when it is really melted.", "check_against_measurements": "None of these values has been checked against measurements.", "atoms_in_the_cell": {"Al": 9, "N": 12, "O": 38, "Sc": 3, "Si": 19}, "shows_crystalline_order": false, "formation_energy_ev_per_atom": -2.516, "r2scan_gap_ev": 3.875, "hse06_gap_ev": 5.019, "relaxation": {"converged": true, "steps": 8, "energy_change_ev": -0.133, "largest_force_left_ev_per_angstrom": 0.033}, "structure_from_the_learned_potential": {"cubic_cell_side_angstrom": 10.084, "positions_angstrom": {"Al": [[7.878, 9.698, 9.414], [5.461, 0.537, 8.276], [2.482, 7.942, 1.653], [9.863, 7.141, 9.312], [5.417, 8.394, 0.536], [3.916, 9.392, 5.91], [4.504, 4.161, 4.931], [1.536, 3.827, 7.437], [9.171, 4.391, 9.211]], "N": [[6.482, 7.67, 3.66], [0.856, 7.967, 7.982], [5.36, 0.021, 4.709], [5.776, 2.917, 4.35], [3.717, 8.582, 3.246], [7.184, 3.967, 7.457], [5.753, 9.76, 1.765], [3.818, 9.969, 7.67], [6.014, 8.779, 8.891], [4.116, 1.294, 9.954], [8.185, 2.432, 2.784], [5.96, 6.037, 8.024]], "O": [[3.263, 6.266, 1.847], [7.871, 1.44, 5.273], [3.17, 4.51, 3.75], [3.527, 8.766, 0.289], [6.024, 1.478, 6.854], [3.42, 3.621, 1.201], [9.83, 5.593, 0.247], [0.909, 7.506, 0.831], [1.788, 5.562, 7.038], [2.704, 7.878, 5.87], [2.403, 3.295, 8.853], [8.579, 0.588, 0.827], [0.275, 1.73, 4.404], [1.177, 7.01, 3.129], [1.959, 2.771, 6.097], [8.788, 5.989, 8.236], [6.939, 1.146, 9.119], [1.599, 9.626, 2.239], [3.616, 7.185, 8.158], [6.277, 7.0, 1.134], [1.522, 0.16, 9.219], [8.798, 6.721, 2.334], [1.113, 4.736, 2.089], [8.905, 9.884, 3.405], [0.907, 0.34, 6.594], [8.776, 8.324, 10.05], [5.383, 8.004, 6.287], [6.105, 2.39, 1.545], [4.898, 5.919, 4.853], [8.333, 3.19, 0.081], [9.09, 0.066, 8.149], [2.582, 0.449, 4.764], [5.007, 3.718, 9.213], [4.444, 4.019, 6.661], [9.909, 3.43, 7.925], [3.69, 1.239, 2.521], [7.461, 6.345, 5.84], [6.832, 4.922, 2.734]], "Sc": [[9.636, 9.07, 1.786], [8.044, 2.1, 7.59], [2.909, 6.735, 4.142]], "Si": [[2.749, 4.727, 2.16], [8.861, 1.308, 3.928], [5.213, 7.545, 7.927], [2.849, 0.0, 3.178], [4.921, 1.124, 1.445], [3.655, 3.036, 9.773], [7.483, 5.643, 7.33], [6.72, 3.312, 3.005], [0.293, 6.176, 1.832], [1.409, 1.405, 5.514], [6.154, 1.43, 5.222], [5.449, 9.074, 3.334], [3.146, 10.02, 9.229], [2.196, 7.117, 7.297], [5.509, 4.353, 7.815], [7.914, 2.041, 1.103], [0.571, 9.66, 7.976], [7.116, 6.551, 2.42], [6.109, 6.964, 5.16]]}}, "structure_relaxed_by_dft": {"cubic_cell_side_angstrom": 10.084, "positions_angstrom": {"Al": [[7.894, 9.708, 9.392], [5.463, 0.553, 8.268], [2.508, 7.953, 1.635], [9.858, 7.136, 9.321], [5.44, 8.397, 0.511], [3.904, 9.373, 5.929], [4.488, 4.173, 4.942], [1.541, 3.828, 7.453], [9.131, 4.4, 9.19]], "N": [[6.452, 7.639, 3.649], [0.89, 7.965, 8.029], [5.311, 0.014, 4.69], [5.745, 2.902, 4.347], [3.68, 8.579, 3.233], [7.222, 3.964, 7.474], [5.749, 9.732, 1.765], [3.811, 10.002, 7.668], [6.029, 8.806, 8.881], [4.15, 1.296, 9.947], [8.184, 2.453, 2.807], [5.994, 6.042, 7.998]], "O": [[3.257, 6.277, 1.889], [7.83, 1.395, 5.246], [3.147, 4.513, 3.753], [3.54, 8.77, 0.281], [5.998, 1.49, 6.827], [3.447, 3.636, 1.199], [9.815, 5.594, 0.23], [0.909, 7.484, 0.88], [1.823, 5.568, 7.063], [2.711, 7.894, 5.887], [2.422, 3.299, 8.864], [8.533, 0.599, 0.819], [0.226, 1.769, 4.481], [1.113, 6.953, 3.195], [1.973, 2.777, 6.109], [8.823, 6.003, 8.188], [6.964, 1.156, 9.049], [1.597, 9.639, 2.217], [3.653, 7.19, 8.16], [6.275, 6.984, 1.102], [1.532, 0.175, 9.24], [8.765, 6.634, 2.328], [1.124, 4.732, 2.034], [8.938, 9.916, 3.364], [0.948, 0.335, 6.619], [8.792, 8.342, 10.063], [5.414, 8.013, 6.291], [6.126, 2.349, 1.551], [4.87, 5.926, 4.882], [8.317, 3.224, 0.116], [9.116, 0.075, 8.151], [2.549, 0.48, 4.74], [5.036, 3.726, 9.223], [4.477, 4.008, 6.673], [9.921, 3.428, 7.94], [3.698, 1.222, 2.515], [7.466, 6.305, 5.801], [6.758, 4.908, 2.719]], "Sc": [[9.666, 9.122, 1.756], [8.059, 2.094, 7.557], [2.831, 6.73, 4.148]], "Si": [[2.75, 4.734, 2.16], [8.852, 1.318, 3.937], [5.244, 7.549, 7.924], [2.831, 0.008, 3.178], [4.922, 1.099, 1.439], [3.677, 3.042, 9.771], [7.515, 5.64, 7.307], [6.699, 3.309, 3.025], [0.278, 6.161, 1.844], [1.404, 1.42, 5.535], [6.125, 1.415, 5.208], [5.421, 9.037, 3.331], [3.149, 10.035, 9.23], [2.215, 7.124, 7.318], [5.544, 4.354, 7.825], [7.924, 2.066, 1.124], [0.588, 9.657, 7.995], [7.094, 6.525, 2.404], [6.102, 6.945, 5.17]]}}, "run_times": ["a learned potential's quench at 7 K/ps in LAMMPS, 4 melts to a run, 4 runs (397 to 402 atoms): 4,277 to 4,313 s each on 4 vCPUs (AMD EPYC).", "a learned potential's quench of 6 small cells in LAMMPS (81 atoms): 278 s on 4 vCPUs (AMD EPYC).", "r²SCAN relaxation, 6 runs (81 atoms): 20 to 55 s each on 16 vCPUs (AMD EPYC).", "r²SCAN single point, 6 runs (81 atoms): 8 to 11 s each on 16 vCPUs (AMD EPYC).", "HSE06 single point, 6 runs (81 atoms): 11 to 67 s each on 16 vCPUs (AMD EPYC, Intel Xeon)."]}